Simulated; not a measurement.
{"series": "Adsorption of TiCl4 on wurtzite ZnO(10-10), beyond DFT", "what_changes": "how the surface is ended", "about": "These values are gathered from the members' own records, and the series may have further members that aren't given here. A pair of members is compared in the methods that have both. The methods disagree on it if two put it in opposite orders, each by more than any stated margin, and it's otherwise too close to tell if one is within that margin. Signs are counted likewise. A percentage is null where the mean size is within the margin. Agreement between methods doesn't show that they're right.", "quantities": [{"quantity": "adsorption energy, in eV", "methods_and_checks": ["Plane-wave PAW DFT, with one adsorbate in a periodic slab's cell. A learned potential proposed the poses, r²SCAN+rVV10 relaxed the best, and the other functionals took its lowest structure, which they relaxed again on metals and left as it was elsewhere, so another form may be lower in them. Each value is for the lowest structure found in which the adsorbate stays whole, counted from the clean slab and the free adsorbate, and is negative for binding. A member that reacted in every start, or in effect in its lowest structure, is missing. Reactions weren't searched for and no barrier was calculated, so a member with no remark on a lower product may be only metastable too. Members can also differ in their cell, as each one's coverage shows, and unlike surfaces in their slab's thickness and in how fully they're ended. The methods beyond DFT are single points on r²SCAN+rVV10's structures. The RPA takes the whole slab and PBEsol's orbitals, and rSE adds renormalised single excitations. A CCSD(T)-corrected value is RPA+rSE's on the slab, or failing that r²SCAN+rVV10's, plus CCSD(T)'s difference from it on a capped cluster."], "members": [{"member": "bare wurtzite ZnO(10-10)", "note": "0.7 per nm²; Ti bonded to the surface's O at 1.87 Å; the search also met a lower product of a reaction, at -3.44 eV in r²SCAN+rVV10; in r²SCAN+rVV10 its class is unchecked against measurements; in RPA+rSE its class is unchecked against measurements", "RPA+rSE": -3.63, "RPA": -2.9, "r²SCAN+rVV10": -3.33, "rev-vdW-DF2": -2.79, "RPBE-D3": -2.83, "HSE06-D3": -3.5, "ωB97M-V": -3.4}, {"member": "fluorinated wurtzite ZnO(10-10), with 11.9 F per nm²", "note": "0.7 per nm²; Ti bonded to the surface's O at 1.91 Å, with 1 Ti–Cl bond much stretched, with 1 Zn–O and 2 Zn–F bonds of the slab opened; counted from a metastable form of the clean slab; the search also met a lower product of a reaction, at -2.28 eV in r²SCAN+rVV10; in r²SCAN+rVV10 its class is unchecked against measurements; its own record has a doubt; in RPA+rSE its class is unchecked against measurements", "RPA+rSE": -2.14, "RPA": -1.18, "r²SCAN+rVV10": -1.93, "rev-vdW-DF2": -1.03, "RPBE-D3": -0.45, "HSE06-D3": -1.63, "ωB97M-V": -1.83}, {"member": "hydroxylated wurtzite ZnO(10-10), with 3.0 terminal OH, 3.0 bridging OH and 3.0 H₂O per nm²", "note": "0.7 per nm²; Ti bonded to the surface's O at 1.69 Å, hydrogen-bonded, with 1 Ti–Cl bond much stretched, with 1 Zn–O and 2 O–H bonds of the slab opened; in r²SCAN+rVV10 its class is unchecked against measurements; its own record has a doubt; in RPA+rSE its class is unchecked against measurements", "RPA+rSE": -1.86, "RPA": -1.76, "r²SCAN+rVV10": -2.02, "rev-vdW-DF2": -1.55, "RPBE-D3": -1.67, "HSE06-D3": -2.15, "ωB97M-V": -2.19}], "agreement": {"margin": 0.05, "all methods": {"on_each_member's_sign": {"agree": 3, "disagree": 0}, "on_each_pair's_order": {"agree": 2, "disagree": 1}}, "RPA against RPA+rSE": {"on_each_member's_sign": {"agree": 3, "disagree": 0}, "on_each_pair's_order": {"agree": 2, "disagree": 1}, "mean_difference": 0.597, "mean_absolute_difference_as_percent_of_the_mean_size": 23.5, "mean_absolute_difference_in_changes_between_members_as_percent_of_their_mean_size": 48.6}, "r²SCAN+rVV10 against RPA+rSE": {"on_each_member's_sign": {"agree": 3, "disagree": 0}, "on_each_pair's_order": {"agree": 2, "disagree": 1}, "mean_difference": 0.117, "mean_absolute_difference_as_percent_of_the_mean_size": 8.8, "mean_absolute_difference_in_changes_between_members_as_percent_of_their_mean_size": 26.0}, "rev-vdW-DF2 against RPA+rSE": {"on_each_member's_sign": {"agree": 3, "disagree": 0}, "on_each_pair's_order": {"agree": 2, "disagree": 1}, "mean_difference": 0.753, "mean_absolute_difference_as_percent_of_the_mean_size": 29.6, "mean_absolute_difference_in_changes_between_members_as_percent_of_their_mean_size": 45.2}, "RPBE-D3 against RPA+rSE": {"on_each_member's_sign": {"agree": 3, "disagree": 0}, "on_each_pair's_order": {"agree": 2, "disagree": 1}, "mean_difference": 0.893, "mean_absolute_difference_as_percent_of_the_mean_size": 35.1, "mean_absolute_difference_in_changes_between_members_as_percent_of_their_mean_size": 84.7}, "HSE06-D3 against RPA+rSE": {"on_each_member's_sign": {"agree": 3, "disagree": 0}, "on_each_pair's_order": {"agree": 2, "disagree": 1}, "mean_difference": 0.117, "mean_absolute_difference_as_percent_of_the_mean_size": 12.2, "mean_absolute_difference_in_changes_between_members_as_percent_of_their_mean_size": 45.2}, "ωB97M-V against RPA+rSE": {"on_each_member's_sign": {"agree": 3, "disagree": 0}, "on_each_pair's_order": {"agree": 2, "disagree": 1}, "mean_difference": 0.07, "mean_absolute_difference_as_percent_of_the_mean_size": 11.4, "mean_absolute_difference_in_changes_between_members_as_percent_of_their_mean_size": 36.2}}}]}